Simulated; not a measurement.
{"formula": "Y12SnSi4S28", "space_group": "P1", "property": "band gap", "method": {"name": "HSE06, without phonons or spin–orbit coupling, but for the values that name the coupling", "program": "dft", "known_error": "In our tests on 150 semiconductors to which it gave 1 to 4 eV, HSE06 missed the measured gap by 0.3 eV on average, and was up to about 1 eV too narrow in ionic ones."}, "notes": ["Whether the gap is direct is left open, since the calculated cell is nearly 2 copies of a smaller one, whose bands it folds together.", "The change that spin–orbit coupling makes to the gap is from HSE06 made self-consistent with it."], "values": {"band_gap_eV": 2.56, "gap_type": null, "least_direct_gap_eV": null, "band_gap_with_spin_orbit_eV": 2.56}, "structure": {"cell": {"a": 9.852, "b": 11.456, "c": 11.383, "alpha": 120.12, "beta": 115.61, "gamma": 90.01}, "sites": [["Y", "1a", 0, 0, 0], ["Y", "1a", -0.0003, 0.5346, 0.02], ["Y", "1a", 0.0909, 0.821, 0.5885], ["Y", "1a", 0.1038, 0.3024, 0.6087], ["Y", "1a", 0.2135, 0.9355, 0.3634], ["Y", "1a", 0.2386, 0.4638, 0.3782], ["Y", "1a", 0.5014, 0.0505, 0.1004], ["Y", "1a", 0.5195, 0.5811, 0.112], ["Y", "1a", 0.6417, 0.211, 0.8691], ["Y", "1a", 0.6484, 0.6973, 0.8915], ["Y", "1a", 0.7305, 0.5067, 0.4656], ["Y", "1a", 0.7418, 0.9831, 0.457], ["Sn", "1a", 0.8707, 0.2287, 0.2383], ["Si", "1a", 0.2014, 0.7518, 0.8961], ["Si", "1a", 0.2056, 0.2632, 0.9161], ["Si", "1a", 0.536, 0.3427, 0.5693], ["Si", "1a", 0.5367, 0.8466, 0.5737], ["S", "1a", 0.0199, 0.4698, 0.4844], ["S", "1a", 0.0354, 0.0056, 0.503], ["S", "1a", 0.1233, 0.1594, 0.3305], ["S", "1a", 0.1251, 0.6667, 0.336], ["S", "1a", 0.2014, 0.5718, 0.9019], ["S", "1a", 0.2044, 0.0759, 0.9092], ["S", "1a", 0.2805, 0.9379, 0.1245], ["S", "1a", 0.2931, 0.453, 0.1408], ["S", "1a", 0.3388, 0.7831, 0.807], ["S", "1a", 0.3552, 0.2986, 0.8387], ["S", "1a", 0.3914, 0.4565, 0.6531], ["S", "1a", 0.3963, 0.9648, 0.6596], ["S", "1a", 0.451, 0.8047, 0.3459], ["S", "1a", 0.4511, 0.3054, 0.3426], ["S", "1a", 0.5314, 0.1546, 0.56], ["S", "1a", 0.5417, 0.6672, 0.5834], ["S", "1a", 0.6071, 0.8225, 0.1408], ["S", "1a", 0.6246, 0.3, 0.1414], ["S", "1a", 0.7096, 0.4898, 0.9823], ["S", "1a", 0.7093, 0.9869, 0.9843], ["S", "1a", 0.7628, 0.4869, 0.7103], ["S", "1a", 0.7643, 0.9914, 0.7161], ["S", "1a", 0.7739, 0.6973, 0.3974], ["S", "1a", 0.7754, 0.1937, 0.3983], ["S", "1a", 0.9631, 0.787, 0.0718], ["S", "1a", 0.9673, 0.2744, 0.0883], ["S", "1a", 0.9775, 0.2671, 0.7765], ["S", "1a", 0.9766, 0.7544, 0.7484]], "relaxed_in": "r²SCAN", "starting_structure": "a guess, made by putting other elements into another crystal's structure, and relaxing or resizing it with learned potentials"}, "ground_state": {"method": "r²SCAN", "program": "dft", "energy_above_hull_meV_per_atom": 5, "band_gap_eV": 1.99, "band_gap_with_spin_orbit_eV": 1.99, "magnetic_order": "none"}, "run_times": {"this_property": ["HSE06 single point with band energies, 2 runs (45 atoms, 8 k-points): 62 s (bands at 2 k-points) and 94 s (bands at 6 k-points) on 32 vCPUs (AMD EPYC).", "HSE06+SOC single point with band energies (45 atoms, 8 k-points, bands at 2 k-points): 9.2 min on 32 vCPUs (AMD EPYC).", "Together these used 6.3 vCPU-hours."]}}